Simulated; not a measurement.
{"formula": "Ba4YIr3O12", "space_group": "C2/m", "property": "magnetic ground state among collinear orders", "method": {"name": "r²SCAN", "program": "The DFT code, and the DFT code for spin–orbit coupling, in r²SCAN's locally collinear form", "known_error": "On insulators without a U in our tests, it told rightly whether a magnet has a net moment or is an antiferromagnet in 124 of 135, missed measured ordered moments by 0.4 μB on average, and gave an order to 9 of 22 that really have none. Its competing phases and elements may have used one too. Put on one zero, their energies agreed within 0.13 meV per atom in nine of ten, but about one magnetic run in fifty ended in another state."}, "notes": ["The moments are spins alone, and a site's is that within a sphere whose radius is about 0.4 of its atom's shortest bond. That holds only a third to three quarters of a 4d or 5d ion's spin.", "A label such as Ir2 counts that element's sites, in the structure's order.", "The values with spin–orbit coupling rest on a further run, with no atom moved and the spins started along c. All the others leave it out.", "The ground state's two gaps alone don't show whether spin–orbit coupling has inverted the bands.", "The magnetic orders were compared without spin–orbit coupling, which is strong on Ir, and can change which is lowest."], "caution": "Some of these results are doubtful; see the notes after them.", "values": {"magnetic_order": "antiferromagnetic", "kind_of_order_is_decided_in_this_method": true, "net_moment_μB_per_formula_unit": 0.0, "site_moments_μB": {"Ir2": [0.42, -0.42], "O1": [0.11, -0.11], "O2": [0.09, -0.09], "O3": [0.05, -0.05], "O4": [0.04, -0.04]}, "with_spin_orbit": {"sizes_of_spin_moments_μB": {"Ir": {"from": 0.0, "to": 0.41}}}, "without_it_on_the_same_k_points": {"sizes_of_spin_moments_μB": {"Ir": {"from": 0.0, "to": 0.43}}}, "list_of_orders": [{"order": "the ground state's order (spins opposed in all of the Ir2–Ir2 pairs at 5.03 Å and all at 5.82 Å)", "energy_meV_per_magnetic_atom": -1.1}, {"order": "parallel spins", "energy_meV_per_magnetic_atom": 0}, {"order": "spins opposed in all of the Ir2–Ir2 pairs at 5.03 Å and 1/3 at 5.82 Å", "energy_meV_per_magnetic_atom": 1.3}, {"order": "spins opposed in none of the Ir2–Ir2 pairs at 5.03 Å and 1/3 at 5.82 Å (0.3 μB on Ir)", "energy_meV_per_magnetic_atom": 7.3}]}, "structure": {"cell": {"a": 10.121, "b": 5.928, "c": 10.431, "beta": 110.66}, "sites": [["Ba", "4i", 0.1278, 0, 0.3859], ["Ba", "4i", 0.2833, 0, 0.8586], ["Y", "2a", 0, 0, 0], ["Ir", "2d", 0, 0.5, 0.5], ["Ir", "4i", 0.4217, 0, 0.2421], ["O", "4i", 0.2286, 0, 0.1189], ["O", "4i", 0.3798, 0, 0.6186], ["O", "8j", 0.0321, 0.2613, 0.8645], ["O", "8j", 0.1153, 0.2608, 0.6315]], "relaxed_in": "r²SCAN", "starting_structure": "a guess, made by putting other elements into another crystal's structure, and relaxing or resizing it with learned potentials"}, "ground_state": {"method": "r²SCAN", "program": "The DFT code, and the DFT code for spin–orbit coupling, in r²SCAN's locally collinear form", "energy_above_hull_meV_per_atom": 0}, "notes_on_the_results": {"notes": ["By their coarse meshes of k-points, the list's energies can be several meV off.", "Spins are opposed in all of the Ir2–Ir2 pairs at 5.04 Å and in all at 5.80 Å. The spins form alternating (001) layers, 4.7 to 5.0 Å apart.", "This is the lowest state found from 11 collinear starts. The list's distances and energies, per magnetic atom, are from rougher runs with fewer k-points, on the structure relaxed from parallel spins. With the two compared states relaxed and with the full k-points, this state lies 7.8 meV per magnetic atom below parallel spins. The list leaves out further states, from +20 up. The atoms that count as magnetic here are 2/3 of the Ir.", "Without a U, the gap in r²SCAN of a compound with moments on an open d shell can be several times too narrow.", "The two runs' gaps are 0.15 eV with the coupling and 0.08 eV without it. The gap with the coupling is given as it stands, so its difference from the ground state's own gap includes the change of PAW data. The spins' common axis was held where it started, and another may be lower in energy.", "With spin–orbit coupling, Ir's spin density can point many ways within each atom, and r²SCAN has no unique form for that. The run with it takes the locally collinear form, which follows the spin's direction at each point. The gap and Ir's spin can depend strongly on that choice, and on the code. The projected form, which is the DFT code's default and takes only the spin along one axis, tends to give narrower gaps, and the multicollinear form wider ones. None is known to be the most accurate.", "The integral of the spin density's size, whatever its direction, is 2.20 μB per formula unit with the coupling and 2.24 without it."]}}